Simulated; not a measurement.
{"subject": "Diffusion of H as an interstitial along the coincidence interface of RuAl(110) with Si-terminated 3C-SiC(111)", "series": ["Interstitials diffusing along the coincidence interface of RuAl(110) with Si-terminated 3C-SiC(111), in which the moving element changes", "Diffusion of H as an interstitial along interfaces of RuAl (CsCl type), in which the liner or cap changes"], "method": "Plane-wave PAW r²SCAN, at a cutoff of 510 eV, with no spin–orbit coupling, zero-point energy, tunnelling or entropy. The periodic cell has 316 sites and one defect, 12.3 Å from its images. Its size is fixed, as are the atoms at its second interface, 12.6 Å away through the RuAl and 10.4 Å on the other side. The perfect crystal's cell has 128 sites, and meshes that are about as dense. A learned potential proposed the defect's forms and the hops between them, some of several atoms at once, from 4.5 Å into the RuAl, where heights are negative, to 1.0 Å beyond the interface. The guest wasn't tried on the sites of the SiC or inside that, where it may lie lower. An optimiser of ours then relaxed on r²SCAN's forces the forms that might be lowest, and the forms and saddles of the lowest routes, aiming at 0.03 eV/Å, on 3 k-points and with a Gaussian smearing of 0.25 eV. Those runs had no spin. Hops in which atoms pass from site to site in a ring round the cell, or that take an antisite about half its width from the rest of the defect, were left out. Each relaxed hop was traced from end to end, in steps that move no atom by more than about 0.7 Å, so a short one may have no points but its ends and its top. No frequencies were calculated. Each energy is a single point on 15 k-points, with a search for lower electronic states, extrapolated from a smearing of 0.15 eV. There the program solves a few k-points and interpolates to the rest, and the search's trials take a coarser mesh. The other methods are such single points on r²SCAN's deciding structures, on 15 k-points, scaled to their own volume of RuAl: PBEsol (480 eV, lengths × 0.9975) and RPBE (480 eV, lengths × 1.0131). Lengths, charges and moments are r²SCAN's. A route is a chain of hops that carries H on without end, at least partly along the named direction, and its migration barrier is its highest point over that defect's lowest form. Each migration barrier counts from the lowest state in its own cell, so where the interface binds the mover it can have a higher one than the crystal and still carry more.", "known_errors": "In random cases without a gap, a second search, twice as hard and on another potential, changed the easiest direction's value by 0.03 eV on average (2% of the mean value), and by over 0.1 eV in 4 of 32, and the other direction's by 0.02 eV on average (1% of the mean value), and by over 0.1 eV in 3 of 32. In tests, mostly of metals' grain boundaries, a new search in a cell of about twice the area changed the easiest direction's value by 0.15 eV on average (8% of the mean value), and by over 0.1 eV in 7 of 12, and the other direction's by 0.13 eV on average (6% of the mean value), and by over 0.1 eV in 3 of 11. One ordered boundary or interface at 0 K isn't a real one, which is more disordered and has many routes.", "lab_check": "This sort missed its lab check, of activation energies along wires' interfaces. Differences between liners or caps were off by 0.39 eV, or 128% of their measured size. Real liners and caps are often amorphous, and ours are crystals.", "clean_interface": {"method": "r²SCAN", "surface_cells_of_wire_and_partner": [13, 20], "angle_between_their_shortest_lattice_vectors_deg": 16.1, "wire_strain_percent": 0, "partner_principal_strains_percent": [0.8, -1.3], "wire_thickness_A": 12.6, "partner_thickness_A": 10.4, "wire_atoms_in_a_full_layer": 26, "wire_atoms_added_at_the_interface": 0, "wires_outer_layers": [{"atoms": 26, "spacing_from_the_partners_first_layer_A": 2.27}], "pairs_across_the_interface": {"Al-C": {"shortest_A": 3.01}, "Al-Si": {"shortest_A": 2.57, "within_2.78_A": {"pairs_per_nm2": 5.5, "mean_A": 2.66}}, "Ru-C": {"shortest_A": 2.39, "within_2.66_A": {"pairs_per_nm2": 2.4, "mean_A": 2.45}}, "Ru-Si": {"shortest_A": 2.36, "within_3.08_A": {"pairs_per_nm2": 14.7, "mean_A": 2.55}}}, "work_of_separation_J_m2": 3.78, "work_of_parting_one_layer_within_the_wire_J_m2": 4.19, "found_by": "learned potentials' searches over translations and the number of the wire's formula units, with the lowest forms relaxed in r²SCAN. The orientation and termination were chosen, and the interface was kept sharp."}, "in_the_perfect_crystal": [{"defect": "H as an interstitial", "searched": {"PET-MAD": {"starts": 19, "forms": 1, "paths": 26}, "r²SCAN": {"forms": 1, "paths": 1, "further_tops_looked_at": 5}}, "forms": [{"form": "A", "H": {"neighbours_A": {"Ru": [1.67, 1.67], "Al": [1.84, 1.84]}, "next_atom_beyond_those_A": 2.61, "Voronoi_volume_A3": 7.5, "Bader_charge_e": -0.55}, "over_the_lowest_form_eV": {"r²SCAN": 0.0}}], "main_hops": [{"hop": 1, "between_forms": ["A", "A"], "atoms_that_move_A": [["H", 2.98]], "H_at_the_top": {"neighbours_A": {"Ru": [1.68, 2.09, 2.1], "Al": [1.77, 1.77]}, "next_atom_beyond_those_A": 2.53, "Voronoi_volume_A3": 7.5, "Bader_charge_e": -0.6}, "top_over_its_two_ends_eV": {"r²SCAN": [0.2, 0.2]}, "top_over_the_lowest_form_eV": {"r²SCAN": 0.2}}], "lowest_route_in_any_direction": {"hops_in_a_repeat": 1, "repeat_A": 2.98, "highest_hop": 1, "migration_barrier_eV": {"r²SCAN": 0.2, "PBEsol": 0.19, "RPBE": 0.19}}}], "at_the_interface": [{"defect": "H as an interstitial", "searched": {"PET-MAD": {"starts": 224, "forms": 115, "paths": 631}, "r²SCAN": {"forms": 15, "paths": 14, "further_tops_looked_at": 42}}, "forms": [{"form": "A", "H": {"height_A": -0.39, "neighbours_A": {"Ru": [1.72, 1.78], "Al": [1.92]}, "next_atom_beyond_those_A": 2.22, "Voronoi_volume_A3": 8.9, "Bader_charge_e": -0.39, "moment_muB": 0.0}, "over_the_lowest_form_eV": {"r²SCAN": 0.0}}, {"form": "B", "H": {"height_A": -0.47, "neighbours_A": {"Ru": [1.71, 1.71]}, "next_atom_beyond_those_A": 1.96, "Voronoi_volume_A3": 8.7, "Bader_charge_e": -0.33, "moment_muB": 0.0}, "over_the_lowest_form_eV": {"r²SCAN": 0.08}}, {"form": "C", "H": {"height_A": -0.4, "neighbours_A": {"Ru": [1.7, 1.82], "Al": [1.9]}, "next_atom_beyond_those_A": 2.19, "Voronoi_volume_A3": 8.8, "Bader_charge_e": -0.43, "moment_muB": 0.0}, "over_the_lowest_form_eV": {"r²SCAN": 0.2}}, {"form": "D", "H": {"height_A": -0.37, "neighbours_A": {"Ru": [1.71, 1.75], "Si": [1.92], "Al": [1.95]}, "next_atom_beyond_those_A": 2.61, "Voronoi_volume_A3": 8.3, "Bader_charge_e": -0.4, "moment_muB": -0.0}, "over_the_lowest_form_eV": {"r²SCAN": 0.23}}, {"form": "E", "H": {"height_A": -0.28, "neighbours_A": {"Ru": [1.62], "Si": [1.78], "Al": [1.91, 2.07]}, "next_atom_beyond_those_A": 2.44, "Voronoi_volume_A3": 8.9, "Bader_charge_e": -0.55, "moment_muB": -0.0}, "over_the_lowest_form_eV": {"r²SCAN": 0.32}}, {"form": "F", "H": {"height_A": -0.31, "neighbours_A": {"Ru": [1.62], "Si": [1.78], "Al": [1.95, 2.04]}, "next_atom_beyond_those_A": 2.4, "Voronoi_volume_A3": 8.7, "Bader_charge_e": -0.58, "moment_muB": 0.0}, "over_the_lowest_form_eV": {"r²SCAN": 0.46}}, {"form": "G", "H": {"height_A": -0.24, "neighbours_A": {"Ru": [1.64], "Si": [1.74], "Al": [1.93, 2.1]}, "next_atom_beyond_those_A": 2.57, "Voronoi_volume_A3": 8.8, "Bader_charge_e": -0.64, "moment_muB": 0.0}, "over_the_lowest_form_eV": {"r²SCAN": 0.55}}, {"form": "H", "H": {"height_A": -0.16, "neighbours_A": {"Si": [1.6], "Ru": [1.73], "Al": [1.91]}, "next_atom_beyond_those_A": 2.23, "Voronoi_volume_A3": 9.4, "Bader_charge_e": -0.8, "moment_muB": -0.0}, "over_the_lowest_form_eV": {"r²SCAN": 0.66}}], "main_hops": [{"hop": 1, "between_forms": ["H", "C"], "atoms_that_move_A": [["H", 1.64]], "H_at_the_top": {"height_A": -0.13, "neighbours_A": {"Si": [1.6], "Ru": [1.72], "Al": [1.78]}, "next_atom_beyond_those_A": 2.42, "Voronoi_volume_A3": 9.6, "Bader_charge_e": -0.8, "moment_muB": -0.0}, "top_over_its_two_ends_eV": {"r²SCAN": [0.06, 0.51]}, "top_over_the_lowest_form_eV": {"r²SCAN": 0.71}}, {"hop": 2, "between_forms": ["D", "H"], "atoms_that_move_A": [["H", 1.92]], "H_at_the_top": {"height_A": -0.07, "neighbours_A": {"Ru": [1.62], "Si": [1.69]}, "next_atom_beyond_those_A": 1.96, "Voronoi_volume_A3": 8.8, "Bader_charge_e": -0.68, "moment_muB": -0.0}, "top_over_its_two_ends_eV": {"r²SCAN": [0.5, 0.08]}, "top_over_the_lowest_form_eV": {"r²SCAN": 0.73}}, {"hop": 3, "between_forms": ["D", "F"], "atoms_that_move_A": [["H", 1.91]], "H_at_the_top": {"height_A": -0.22, "neighbours_A": {"Si": [1.59], "Ru": [1.63], "Al": [1.79]}, "next_atom_beyond_those_A": 2.45, "Voronoi_volume_A3": 9.3, "Bader_charge_e": -0.81, "moment_muB": 0.0}, "top_over_its_two_ends_eV": {"r²SCAN": [0.51, 0.29]}, "top_over_the_lowest_form_eV": {"r²SCAN": 0.75}}, {"hop": 4, "between_forms": ["E", "G"], "atoms_that_move_A": [["H", 1.41]], "H_at_the_top": {"height_A": -0.53, "neighbours_A": {"Al": [1.82, 1.87], "Ru": [1.99, 2.09], "Si": [2.23]}, "next_atom_beyond_those_A": 2.39, "Voronoi_volume_A3": 8.9, "Bader_charge_e": -0.5, "moment_muB": 0.0}, "top_over_its_two_ends_eV": {"r²SCAN": [0.63, 0.4]}, "top_over_the_lowest_form_eV": {"r²SCAN": 0.95}}], "lowest_route_along_[001]": {"hops_in_a_repeat": 12, "repeat_A": {"[001]": 14.91, "[1-10]": 4.22}, "highest_hop": 4, "migration_barrier_eV": {"r²SCAN": 0.95, "PBEsol": 0.91, "RPBE": 0.88}}, "lowest_route_along_[1-10]": {"hops_in_a_repeat": 12, "repeat_A": {"[001]": 14.91, "[1-10]": 4.22}, "highest_hop": 4, "migration_barrier_eV": {"r²SCAN": 0.95, "PBEsol": 0.91, "RPBE": 0.88}}}], "result": {"in the perfect crystal": {"migration_barrier_eV": {"r²SCAN": 0.2, "PBEsol": 0.19, "RPBE": 0.19}}, "along [001]": {"migration_barrier_eV": {"r²SCAN": 0.95, "PBEsol": 0.91, "RPBE": 0.88}}, "along [1-10]": {"migration_barrier_eV": {"r²SCAN": 0.95, "PBEsol": 0.91, "RPBE": 0.88}}, "segregation_energy_eV_negative_if_bound": {"r²SCAN": -0.71, "PBEsol": -0.71, "RPBE": -0.68}, "easiest_top_over_the_lowest_state_in_the_perfect_crystal_eV": {"r²SCAN": 0.24, "PBEsol": 0.2, "RPBE": 0.2}, "easiest_direction_less_the_perfect_crystal_eV": {"r²SCAN": 0.76, "PBEsol": 0.73, "RPBE": 0.68}, "agreement": "The methods agree on the sign. In r²SCAN, PBEsol and RPBE the migration barrier is higher along the interface. They span 0.08 eV, or 11% of the largest.", "with_the_segregation_energy_counted": {"about": "That difference plus the segregation energy is the change in the activation energy of the flux that this defect carries, while it's dilute and in equilibrium with the perfect crystal. A strongly bound one soon fills its sites, and then gains less. Another defect may carry more.", "easiest_direction_less_the_perfect_crystal_eV": {"r²SCAN": 0.05, "PBEsol": 0.01, "RPBE": 0.0}, "agreement": "In r²SCAN, PBEsol and RPBE the difference is within 0.05 eV of zero."}, "log10_rates": {"about": "The common logarithm of (kT/h) exp(−E/kT), per second, with that migration barrier as E. The prefactor is assumed, and entropies and correlation are left out, so it may be off by a few powers of ten. It's for a defect that is already there.", "at_100_C": {"easiest direction": {"r²SCAN": 0.1, "PBEsol": 0.6, "RPBE": 1.0, "spread": 0.9}, "perfect crystal": {"r²SCAN": 10.2, "PBEsol": 10.3, "RPBE": 10.3, "spread": 0.1}}, "at_400_C": {"easiest direction": {"r²SCAN": 6.0, "PBEsol": 6.3, "RPBE": 6.6, "spread": 0.6}, "perfect crystal": {"r²SCAN": 11.6, "PBEsol": 11.7, "RPBE": 11.7, "spread": 0.1}}}}, "structures": {"of": "H as an interstitial, at the interface, relaxed in r²SCAN", "cell_A": [[-8.9482, 8.4365, 0.0], [-5.9655, -12.6547, 0.0], [-0.5415, -0.1772, 22.9711]], "interface_at_z_A": 11.49, "symbols": "Ru Al Ru Al Ru Al Ru Al Ru Al Ru Al Ru Al Ru Al Ru Al Ru Al Ru Al Ru Al Ru Al Si Si Si Si Si Si Si Si Si Si Si Si Si Si Si Si Si Si Si Si C C C C C C C C C C C C C C C C C C C C Ru Al Ru Al Ru Al Ru Al Ru Al Ru Al Ru Al Ru Al Ru Al Ru Al Ru Al Ru Al Ru Al Ru Al Ru Al Ru Al Ru Al Ru Al Ru Al Ru Al Ru Al Ru Al Ru Al Ru Al Ru Al Ru Al Ru Al Ru Al Ru Al Ru Al Ru Al Ru Al Ru Al Ru Al Ru Al Ru Al Ru Al Ru Al Ru Al Ru Al Ru Al Ru Al Ru Al Ru Al Ru Al Ru Al Ru Al Ru Al Ru Al Ru Al Ru Al Ru Al Al Al Al Al Al Al Al Al Al Al Al Al Al Ru Ru Ru Ru Ru Ru Ru Ru Ru Ru Ru Ru Ru Si Si Si Si Si Si Si Si Si Si Si Si Si Si Si Si Si Si Si Si C C C C C C C C C C C C C C C C C C C C Si Si Si Si Si Si Si Si Si Si Si Si Si Si Si Si Si Si Si Si C C C C C C C C C C C C C C C C C C C C Si Si Si Si Si Si Si Si Si Si Si Si Si Si Si Si Si Si Si Si C C C C C C C C C C C C C C C C C C C C H", "lowest_form_A": [[2.56, -0.13, 22.76], [4.0, 2.0, 22.81], [2.34, 4.07, 22.87], [3.91, 6.07, 22.73], [5.43, -4.34, 22.7], [6.94, -2.29, 22.86], [5.54, -0.12, 22.68], [7.03, 1.98, 22.83], [5.48, 4.14, 22.74], [7.07, 6.16, 22.79], [5.53, 8.17, 22.89], [6.97, 10.38, 22.79], [8.44, -4.4, 22.74], [9.92, -2.25, 22.89], [8.53, -0.26, 22.64], [9.95, 1.86, 22.8], [8.54, 4.11, 22.5], [10.06, 6.24, 22.85], [8.48, 8.36, 22.82], [3.98, -2.22, 22.8], [11.59, -0.19, 22.7], [12.89, 1.96, 22.82], [11.43, 4.07, 22.62], [7.03, -6.48, 22.89], [-0.46, -0.21, 22.61], [0.99, 1.92, 22.87], [4.41, 6.72, 20.15], [10.4, -2.6, 20.2], [5.14, 9.6, 20.2], [11.1, 0.33, 20.18], [8.13, -0.46, 20.19], [-0.07, -0.06, 20.18], [11.87, 3.26, 20.25], [8.86, 2.47, 20.21], [5.89, 1.64, 20.21], [9.65, -5.54, 20.23], [6.62, -6.36, 20.2], [9.64, 5.47, 20.21], [6.62, 4.6, 20.21], [3.66, 3.75, 20.2], [7.4, -3.44, 20.25], [4.38, -4.24, 20.2], [7.38, 7.55, 20.23], [5.14, -1.35, 20.23], [2.13, -2.16, 20.19], [2.94, 0.76, 20.23], [11.64, -1.34, 20.79], [8.68, -2.14, 20.94], [12.36, 1.54, 20.82], [9.38, 0.8, 20.83], [6.4, -0.06, 20.77], [13.06, 4.59, 20.89], [10.1, 3.76, 20.86], [7.15, 2.91, 20.88], [4.17, 2.05, 20.76], [7.91, -5.15, 20.81], [10.87, 6.75, 20.86], [7.9, 5.81, 20.84], [4.9, 5.03, 20.8], [1.95, 4.15, 20.78], [5.67, -3.04, 20.84], [8.62, 8.82, 20.77], [5.66, 7.93, 20.79], [3.4, -0.95, 20.83], [6.34, 10.91, 20.83], [1.18, 1.15, 20.88], [3.04, 2.16, 1.89], [4.58, 4.24, 1.9], [3.05, 6.32, 1.9], [4.46, 8.47, 1.95], [6.02, -2.05, 1.89], [7.54, 0.04, 1.83], [6.04, 2.13, 1.86], [7.54, 4.25, 1.86], [6.01, 6.4, 1.82], [7.56, 8.47, 1.99], [6.03, 10.54, 1.84], [1.55, 0.02, 1.9], [9.0, -2.08, 1.93], [10.52, 0.02, 1.84], [9.03, 2.13, 1.84], [10.49, 4.24, 1.85], [9.04, 6.35, 1.85], [4.59, -4.19, 1.9], [3.05, -2.08, 1.9], [4.51, 0.05, 1.91], [11.98, 2.16, 1.86], [13.52, 4.22, 1.89], [12.02, 6.32, 1.9], [7.5, -4.19, 1.86], [9.01, -6.33, 1.91], [10.44, -4.2, 1.98], [3.05, 4.25, 4.01], [4.54, 6.36, 4.01], [11.97, 0.02, 4.0], [13.48, 2.13, 4.0], [6.04, 0.03, 3.96], [7.53, 2.14, 3.98], [6.04, 4.26, 3.97], [7.5, 6.36, 3.98], [6.01, 8.46, 4.0], [7.5, 10.56, 3.99], [0.06, 0.01, 3.99], [1.55, 2.14, 4.03], [9.02, 0.03, 3.96], [10.51, 2.14, 4.0], [9.02, 4.24, 3.96], [10.51, 6.34, 4.0], [9.03, 8.45, 4.0], [4.54, -2.08, 4.01], [3.03, 0.02, 3.99], [4.53, 2.14, 3.99], [12.0, 4.23, 3.99], [7.54, -6.32, 4.03], [6.05, -4.2, 3.99], [7.51, -2.08, 4.01], [8.99, -4.2, 4.02], [10.51, -2.09, 4.04], [3.05, 6.37, 6.15], [4.53, 8.46, 6.11], [12.01, 2.13, 6.15], [13.49, 4.23, 6.11], [6.02, 2.14, 6.09], [7.52, 4.24, 6.07], [6.02, 6.36, 6.14], [7.51, 8.46, 6.06], [6.02, 10.56, 6.14], [1.53, 0.03, 6.1], [9.02, -6.31, 6.16], [10.49, -4.19, 6.11], [9.02, 2.13, 6.1], [10.51, 4.23, 6.07], [8.99, 6.35, 6.08], [4.54, -4.2, 6.08], [3.02, -2.08, 6.1], [4.54, 0.03, 6.04], [3.04, 2.15, 6.13], [4.54, 4.25, 6.1], [12.0, 6.32, 6.11], [7.53, -4.21, 6.11], [6.04, -2.09, 6.1], [7.52, 0.03, 6.05], [9.01, -2.09, 6.14], [10.51, 0.02, 6.1], [12.01, 0.03, 8.27], [13.49, 2.13, 8.34], [11.98, 4.19, 8.24], [7.51, -6.33, 8.24], [6.03, 4.26, 8.2], [7.54, 6.35, 8.24], [6.04, 8.48, 8.23], [7.51, 10.59, 8.28], [0.05, -0.01, 8.24], [1.59, 2.15, 8.28], [9.01, -4.17, 8.25], [10.49, -2.08, 8.29], [9.04, 4.22, 8.15], [10.47, 6.34, 8.11], [8.98, 8.48, 8.15], [4.55, -2.1, 8.15], [3.06, 0.02, 8.16], [4.51, 2.17, 8.2], [3.03, 4.31, 8.24], [4.55, 6.37, 8.31], [6.03, -4.22, 8.16], [7.49, -2.12, 8.26], [6.01, 0.02, 8.12], [7.51, 2.13, 8.14], [8.98, -0.02, 8.18], [10.52, 2.09, 8.23], [13.42, 4.26, 10.26], [7.47, -4.28, 10.2], [7.56, 8.48, 10.2], [1.66, 0.1, 10.18], [10.49, -4.22, 10.28], [10.4, 0.01, 10.15], [4.5, -4.2, 10.1], [4.59, 0.12, 10.18], [4.5, 4.31, 10.23], [4.65, 8.43, 10.22], [7.41, -0.04, 10.13], [7.61, 4.26, 10.18], [10.47, 4.11, 10.27], [12.01, 1.92, 10.85], [11.91, 6.32, 10.34], [6.14, 6.3, 10.53], [6.09, 10.76, 10.78], [9.03, -6.33, 10.37], [8.83, -2.08, 10.83], [9.17, 6.31, 10.33], [3.1, -2.08, 10.34], [3.11, 2.16, 10.45], [2.95, 6.43, 10.64], [5.87, -2.08, 10.37], [6.02, 2.16, 10.28], [8.95, 2.11, 10.29], [9.55, -5.55, 12.59], [6.62, -6.32, 12.6], [10.41, -2.61, 12.61], [7.32, -3.37, 12.65], [4.35, -4.28, 12.67], [11.06, 0.43, 12.65], [8.14, -0.42, 12.69], [5.17, -1.29, 12.57], [2.18, -2.17, 12.56], [11.8, 3.44, 12.7], [8.87, 2.56, 12.61], [5.86, 1.7, 12.64], [2.92, 0.92, 12.62], [-0.09, 0.02, 12.62], [9.56, 5.55, 12.62], [6.58, 4.7, 12.66], [3.59, 3.64, 12.64], [7.3, 7.46, 12.61], [4.52, 6.62, 12.53], [5.11, 9.65, 12.67], [7.84, -5.06, 13.29], [10.85, 6.73, 13.34], [8.63, -2.14, 13.21], [5.6, -2.99, 13.29], [8.57, 8.79, 13.25], [9.37, 0.84, 13.3], [6.4, -0.01, 13.27], [3.41, -0.84, 13.19], [6.39, 10.94, 13.17], [10.08, 3.84, 13.3], [7.13, 2.97, 13.28], [4.17, 2.05, 13.41], [1.16, 1.23, 13.31], [13.1, 4.64, 13.29], [7.86, 5.87, 13.39], [4.84, 4.96, 13.31], [1.87, 4.14, 13.28], [5.6, 7.98, 13.3], [11.64, -1.29, 13.13], [12.33, 1.7, 13.22], [1.89, 4.16, 15.16], [7.86, -5.08, 15.17], [11.62, -1.32, 15.11], [8.63, -2.15, 15.16], [5.62, -2.99, 15.18], [12.32, 1.67, 15.16], [9.36, 0.82, 15.18], [6.38, -0.02, 15.16], [3.4, -0.87, 15.12], [13.09, 4.62, 15.18], [10.09, 3.8, 15.18], [7.12, 2.94, 15.17], [4.15, 2.06, 15.24], [1.15, 1.23, 15.18], [10.86, 6.73, 15.21], [7.86, 5.88, 15.22], [4.87, 4.99, 15.18], [8.6, 8.81, 15.15], [5.61, 7.97, 15.17], [6.38, 10.92, 15.13], [9.12, -3.84, 15.8], [6.14, -4.67, 15.83], [9.88, -0.89, 15.74], [6.89, -1.73, 15.77], [3.88, -2.57, 15.77], [10.6, 2.09, 15.79], [7.63, 1.24, 15.8], [4.65, 0.36, 15.82], [1.65, -0.48, 15.76], [11.36, 5.03, 15.83], [8.37, 4.19, 15.84], [5.4, 3.33, 15.83], [2.4, 2.48, 15.82], [8.37, -6.78, 15.8], [9.11, 7.14, 15.82], [6.11, 6.28, 15.8], [3.14, 5.44, 15.77], [6.86, 9.24, 15.77], [3.87, 8.4, 15.75], [13.59, 2.91, 15.76], [3.15, 5.43, 17.66], [9.12, -3.85, 17.7], [3.88, 8.39, 17.66], [9.87, -0.9, 17.66], [6.89, -1.74, 17.69], [13.59, 2.9, 17.68], [10.61, 2.07, 17.69], [7.63, 1.23, 17.68], [4.65, 0.36, 17.7], [8.37, -6.78, 17.69], [11.36, 5.02, 17.71], [8.37, 4.19, 17.71], [5.4, 3.33, 17.7], [2.41, 2.48, 17.7], [6.14, -4.67, 17.71], [9.12, 7.14, 17.7], [6.13, 6.28, 17.68], [3.88, -2.57, 17.67], [6.87, 9.22, 17.68], [1.66, -0.47, 17.66], [10.37, -2.58, 18.3], [7.4, -3.41, 18.34], [11.1, 0.37, 18.28], [8.14, -0.48, 18.29], [5.15, -1.33, 18.32], [11.85, 3.32, 18.34], [8.88, 2.49, 18.32], [5.91, 1.64, 18.32], [2.9, 0.78, 18.31], [6.64, -6.37, 18.32], [9.63, 5.45, 18.33], [6.64, 4.59, 18.32], [3.66, 3.75, 18.29], [9.63, -5.55, 18.32], [4.4, -4.25, 18.3], [7.38, 7.53, 18.31], [4.39, 6.69, 18.27], [2.14, -2.16, 18.29], [5.14, 9.64, 18.29], [-0.09, -0.05, 18.29], [7.44, 1.62, 11.09]], "top_of_the_easiest_route_A": [[2.56, -0.13, 22.76], [4.0, 2.0, 22.81], [2.34, 4.07, 22.87], [3.91, 6.07, 22.73], [5.43, -4.34, 22.7], [6.94, -2.29, 22.86], [5.54, -0.12, 22.68], [7.03, 1.98, 22.83], [5.48, 4.14, 22.74], [7.07, 6.16, 22.79], [5.53, 8.17, 22.89], [6.97, 10.38, 22.79], [8.44, -4.4, 22.74], [9.92, -2.25, 22.89], [8.53, -0.26, 22.64], [9.95, 1.86, 22.8], [8.54, 4.11, 22.5], [10.06, 6.24, 22.85], [8.48, 8.36, 22.82], [3.98, -2.22, 22.8], [11.59, -0.19, 22.7], [12.89, 1.96, 22.82], [11.43, 4.07, 22.62], [7.03, -6.48, 22.89], [-0.46, -0.21, 22.61], [0.99, 1.92, 22.87], [4.41, 6.72, 20.15], [10.4, -2.6, 20.2], [5.14, 9.6, 20.2], [11.1, 0.33, 20.18], [8.13, -0.46, 20.19], [-0.07, -0.06, 20.18], [11.87, 3.26, 20.25], [8.86, 2.47, 20.21], [5.89, 1.64, 20.21], [9.65, -5.54, 20.23], [6.62, -6.36, 20.2], [9.64, 5.47, 20.21], [6.62, 4.6, 20.21], [3.66, 3.75, 20.2], [7.4, -3.44, 20.25], [4.38, -4.24, 20.2], [7.38, 7.55, 20.23], [5.14, -1.35, 20.23], [2.13, -2.16, 20.19], [2.94, 0.76, 20.23], [11.64, -1.34, 20.79], [8.68, -2.14, 20.94], [12.36, 1.54, 20.82], [9.38, 0.8, 20.83], [6.4, -0.06, 20.77], [13.06, 4.59, 20.89], [10.1, 3.76, 20.86], [7.15, 2.91, 20.88], [4.17, 2.05, 20.76], [7.91, -5.15, 20.81], [10.87, 6.75, 20.86], [7.9, 5.81, 20.84], [4.9, 5.03, 20.8], [1.95, 4.15, 20.78], [5.67, -3.04, 20.84], [8.62, 8.82, 20.77], [5.66, 7.93, 20.79], [3.4, -0.95, 20.83], [6.34, 10.91, 20.83], [1.18, 1.15, 20.88], [3.04, 2.16, 1.88], [4.58, 4.24, 1.9], [3.04, 6.33, 1.9], [4.46, 8.48, 1.95], [6.02, -2.05, 1.89], [7.54, 0.04, 1.83], [6.04, 2.13, 1.86], [7.54, 4.25, 1.85], [6.01, 6.4, 1.82], [7.56, 8.47, 1.99], [6.03, 10.54, 1.83], [1.56, 0.02, 1.89], [8.99, -2.08, 1.93], [10.52, 0.02, 1.84], [9.03, 2.13, 1.83], [10.49, 4.24, 1.84], [9.04, 6.35, 1.85], [4.59, -4.19, 1.9], [3.06, -2.09, 1.9], [4.51, 0.05, 1.91], [11.98, 2.16, 1.86], [13.52, 4.22, 1.88], [12.02, 6.32, 1.9], [7.5, -4.19, 1.86], [9.01, -6.33, 1.91], [10.43, -4.2, 1.98], [3.04, 4.26, 4.0], [4.54, 6.36, 4.01], [11.97, 0.03, 4.01], [13.49, 2.13, 4.0], [6.04, 0.04, 3.97], [7.53, 2.14, 3.98], [6.04, 4.26, 3.97], [7.51, 6.36, 3.98], [6.01, 8.46, 4.0], [7.51, 10.56, 3.99], [0.08, 0.01, 3.98], [1.56, 2.14, 4.02], [9.02, 0.04, 3.96], [10.51, 2.14, 4.0], [9.02, 4.24, 3.94], [10.51, 6.34, 4.0], [9.04, 8.45, 4.0], [4.54, -2.08, 4.01], [3.04, 0.02, 3.99], [4.53, 2.14, 3.99], [12.0, 4.23, 3.98], [7.54, -6.32, 4.03], [6.05, -4.2, 3.99], [7.52, -2.08, 4.02], [8.99, -4.2, 4.02], [10.5, -2.09, 4.04], [3.04, 6.38, 6.15], [4.53, 8.46, 6.12], [12.02, 2.13, 6.14], [13.53, 4.23, 6.07], [6.01, 2.15, 6.09], [7.53, 4.25, 6.06], [6.01, 6.37, 6.13], [7.52, 8.45, 6.07], [6.04, 10.55, 6.14], [1.55, 0.02, 6.1], [9.03, -6.3, 6.15], [10.5, -4.18, 6.1], [9.02, 2.12, 6.09], [10.5, 4.23, 6.05], [9.0, 6.35, 6.09], [4.55, -4.2, 6.08], [3.03, -2.09, 6.11], [4.54, 0.03, 6.06], [3.04, 2.15, 6.13], [4.51, 4.26, 6.06], [12.01, 6.32, 6.11], [7.53, -4.2, 6.11], [6.05, -2.08, 6.1], [7.52, 0.04, 6.06], [9.0, -2.08, 6.16], [10.5, 0.03, 6.12], [12.0, 0.05, 8.28], [13.52, 2.11, 8.33], [12.03, 4.19, 8.16], [7.55, -6.31, 8.22], [5.97, 4.28, 8.13], [7.52, 6.34, 8.21], [6.05, 8.48, 8.24], [7.53, 10.57, 8.29], [0.08, -0.01, 8.23], [1.59, 2.15, 8.28], [9.02, -4.15, 8.25], [10.48, -2.05, 8.3], [9.04, 4.22, 8.14], [10.48, 6.32, 8.15], [8.99, 8.44, 8.17], [4.56, -2.11, 8.15], [3.07, 0.01, 8.17], [4.5, 2.16, 8.22], [3.02, 4.32, 8.23], [4.53, 6.39, 8.31], [6.04, -4.21, 8.17], [7.5, -2.09, 8.29], [6.02, 0.02, 8.14], [7.49, 2.15, 8.14], [8.97, 0.02, 8.21], [10.52, 2.1, 8.22], [13.48, 4.26, 10.23], [7.49, -4.26, 10.19], [7.58, 8.46, 10.21], [1.67, 0.09, 10.19], [10.49, -4.2, 10.28], [10.36, 0.07, 10.18], [4.5, -4.31, 10.14], [4.59, 0.11, 10.19], [4.49, 4.32, 10.22], [4.66, 8.44, 10.22], [7.41, 0.07, 10.2], [7.4, 4.24, 10.08], [10.7, 4.13, 10.19], [12.02, 1.9, 10.87], [12.01, 6.32, 10.29], [6.12, 6.32, 10.52], [6.1, 10.74, 10.77], [9.05, -6.32, 10.36], [8.83, -2.05, 10.82], [9.1, 6.13, 10.34], [3.12, -2.12, 10.35], [3.11, 2.16, 10.45], [2.94, 6.47, 10.65], [5.85, -2.09, 10.37], [6.02, 2.16, 10.28], [8.96, 2.26, 10.27], [9.55, -5.55, 12.58], [6.6, -6.32, 12.59], [10.41, -2.61, 12.61], [7.32, -3.36, 12.66], [4.36, -4.26, 12.68], [11.07, 0.43, 12.66], [8.13, -0.42, 12.69], [5.17, -1.29, 12.58], [2.18, -2.17, 12.55], [11.79, 3.44, 12.7], [8.85, 2.54, 12.62], [5.88, 1.68, 12.62], [2.91, 0.92, 12.62], [-0.1, 0.02, 12.62], [9.57, 5.55, 12.67], [6.58, 4.69, 12.65], [3.6, 3.63, 12.64], [7.3, 7.47, 12.62], [4.51, 6.62, 12.53], [5.1, 9.65, 12.67], [7.84, -5.06, 13.28], [10.85, 6.74, 13.36], [8.63, -2.14, 13.21], [5.61, -2.98, 13.31], [8.57, 8.79, 13.26], [9.36, 0.83, 13.31], [6.39, -0.02, 13.29], [3.4, -0.85, 13.2], [6.39, 10.94, 13.17], [10.07, 3.83, 13.3], [7.12, 2.96, 13.27], [4.18, 2.04, 13.4], [1.16, 1.23, 13.31], [13.09, 4.64, 13.29], [7.85, 5.87, 13.38], [4.84, 4.96, 13.31], [1.87, 4.14, 13.27], [5.59, 7.98, 13.3], [11.64, -1.3, 13.14], [12.33, 1.7, 13.22], [1.89, 4.16, 15.16], [7.85, -5.08, 15.17], [11.62, -1.32, 15.11], [8.63, -2.15, 15.16], [5.62, -2.99, 15.19], [12.32, 1.67, 15.16], [9.36, 0.82, 15.18], [6.38, -0.03, 15.17], [3.4, -0.88, 15.12], [13.09, 4.62, 15.18], [10.09, 3.8, 15.18], [7.12, 2.94, 15.17], [4.15, 2.06, 15.23], [1.15, 1.23, 15.18], [10.85, 6.73, 15.22], [7.86, 5.87, 15.22], [4.87, 4.99, 15.18], [8.6, 8.81, 15.16], [5.61, 7.97, 15.17], [6.37, 10.92, 15.13], [9.12, -3.84, 15.79], [6.14, -4.67, 15.83], [9.88, -0.89, 15.74], [6.89, -1.73, 15.78], [3.88, -2.57, 15.77], [10.6, 2.09, 15.79], [7.63, 1.23, 15.8], [4.65, 0.36, 15.82], [1.65, -0.48, 15.76], [11.36, 5.03, 15.82], [8.37, 4.18, 15.84], [5.4, 3.33, 15.83], [2.4, 2.48, 15.81], [8.37, -6.78, 15.8], [9.11, 7.14, 15.82], [6.11, 6.28, 15.8], [3.13, 5.43, 15.77], [6.86, 9.23, 15.77], [3.87, 8.4, 15.75], [13.59, 2.91, 15.76], [3.15, 5.43, 17.67], [9.12, -3.85, 17.7], [3.88, 8.39, 17.66], [9.87, -0.9, 17.66], [6.89, -1.74, 17.69], [13.59, 2.9, 17.68], [10.6, 2.07, 17.69], [7.63, 1.23, 17.68], [4.64, 0.36, 17.7], [8.37, -6.78, 17.68], [11.36, 5.02, 17.71], [8.37, 4.18, 17.71], [5.39, 3.33, 17.7], [2.41, 2.48, 17.7], [6.14, -4.67, 17.71], [9.12, 7.14, 17.7], [6.13, 6.28, 17.68], [3.88, -2.58, 17.67], [6.87, 9.22, 17.68], [1.66, -0.47, 17.66], [10.37, -2.58, 18.3], [7.4, -3.41, 18.34], [11.1, 0.37, 18.28], [8.14, -0.48, 18.29], [5.15, -1.33, 18.32], [11.85, 3.32, 18.34], [8.88, 2.49, 18.32], [5.91, 1.64, 18.32], [2.9, 0.78, 18.31], [6.64, -6.38, 18.32], [9.63, 5.45, 18.33], [6.64, 4.59, 18.32], [3.66, 3.75, 18.29], [9.63, -5.55, 18.32], [4.4, -4.25, 18.3], [7.38, 7.53, 18.31], [4.39, 6.69, 18.27], [2.14, -2.16, 18.29], [5.14, 9.64, 18.29], [-0.09, -0.05, 18.29], [9.0, 4.24, 10.95]]}, "run_times": ["search for forms and paths on the learned potential PET-MAD (317 atoms): 28,713 s on 16 vCPUs (AMD EPYC).", "r²SCAN relaxations of forms, paths and saddles in the DFT code, 18 runs (317 atoms): 39 to 112 s each on one H100.", "force constants on the learned potential PET-MAD, from which DFT's optimiser starts, 11 runs (317 atoms): 116 to 485 s each on 8 vCPUs (AMD EPYC, Intel Xeon).", "search for forms and paths on the learned potential PET-MAD, 16 runs (129 to 317 atoms): 3 to 1,099 s each on 8 vCPUs (AMD EPYC, Intel Xeon).", "r²SCAN single point, with a search for lower electronic states, in the DFT code, 15 runs (129 to 317 atoms): 40 to 145 s each on one H100.", "PBEsol stresses of the perfect crystal, for its lattice, in the DFT code (2 atoms): 5 s on 16 vCPUs (AMD EPYC).", "PBEsol single point, with a search for lower electronic states, in the DFT code, 5 runs (129 to 317 atoms): 24 to 39 s each on one H100.", "RPBE stresses of the perfect crystal, for its lattice, in the DFT code (2 atoms): 5 s on 16 vCPUs (AMD EPYC).", "RPBE single point, with a search for lower electronic states, in the DFT code, 5 runs (129 to 317 atoms): 21 to 52 s each on one H100.", "r²SCAN relaxations of forms, paths and saddles in the DFT code, 4 runs (129 atoms): 81 to 1,542 s each on 8 vCPUs (AMD EPYC, Intel Xeon).", "r²SCAN single point, with a search for lower electronic states, in the DFT code (128 atoms): 307 s on 16 vCPUs (AMD EPYC).", "PBEsol single point, with a search for lower electronic states, in the DFT code (128 atoms): 22 s on one H200.", "RPBE single point, with a search for lower electronic states, in the DFT code (128 atoms): 21 s on one H200."]}